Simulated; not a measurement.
{"formula": "Zr5Ge2Te", "space_group": "I4/mcm", "property": "orbital make-up of the electronic states", "method": {"name": "r²SCAN, with Löwdin's projections of the states", "program": "our DFT code", "known_error": "In our tests on 61 crystals, our DFT code and VASP agreed within 0.05 eV on a centre and 1 point on a share nine times in ten, but another choice of orbitals often changes a share by 10 to 60% of itself, and typically moves a centre by 0.1 eV, or by 0.3 for an early metal's d and 0.7 for a metal's p."}, "notes": ["Our DFT code projects the states on free atoms' orbitals, made orthogonal by Löwdin's method, and our own script averages over energy, so counts and shares are approximate.", "A shell's centre is the mean energy of the middle 80% of its filled states, over all its element's atoms, and its marks are the means around their 10% and 90% points. Its count includes its share of the bonds, so a formally empty shell has one too.", "Energies are from the Fermi level, and states are counted down to −17 eV. A shell may have gaps between its marks, so its centre is a mean and needn't be a level. Weight in a distant band can pull a mark far out, and the centre too.", "Densities of states are of both spins, and are converged to about 5%, except beside narrow peaks and in dips. Those at the Fermi level are averaged over about 0.1 eV, so beside a steep edge they take in its tail.", "The rest of the states lies in shells that aren't named, such as most elements' outer s, or in no orbital, as between the atoms. Most metals' empty p shells aren't projected on, so their neighbours' counts and shares take in part of that weight.", "These states are calculated without spin–orbit coupling, which would split Te 5p."], "structure": {"cell": {"a": 7.113, "c": 12.969}, "sites": [["Zr", "4c", 0, 0, 0], ["Zr", "16l", 0.1608, 0.6608, 0.1461], ["Ge", "8h", 0.3627, 0.8627, 0], ["Te", "4a", 0, 0, 0.25]], "relaxed_in": "r²SCAN", "starting_structure": "a guess, made by putting other elements into another crystal's structure, and relaxing or resizing it with learned potentials"}, "values": {"filled_shells": {"Zr 4d": {"electrons_per_atom": 3.2, "centre_eV": -1.67, "lower_mark_eV": -5.6, "upper_mark_eV": -0.3}, "Ge 4s": {"electrons_per_atom": 1.3, "centre_eV": -8.97, "lower_mark_eV": -10.1, "upper_mark_eV": -6.3}, "Ge 4p": {"electrons_per_atom": 3.0, "centre_eV": -2.88, "lower_mark_eV": -5.1, "upper_mark_eV": -1.3}, "Te 5s": {"electrons_per_atom": 1.6, "centre_eV": -12.95, "lower_mark_eV": -13.1, "upper_mark_eV": -11.7}, "Te 5p": {"electrons_per_atom": 4.1, "centre_eV": -4.94, "lower_mark_eV": -5.7, "upper_mark_eV": -3.2}}, "states_at_the_fermi_level_per_eV_per_atom": 0.57, "mean_states_per_eV_per_atom_in_ranges_from_the_fermi_level": {"−1.5 to 0 eV": 0.93, "−0.3 to 0 eV": 0.73, "0 to 0.3 eV": 0.52, "0 to 1.5 eV": 0.44}, "shares_at_the_fermi_level_percent": {"Zr 4d": 85, "Ge 4p": 5, "Te 5p": 1, "the rest": 8}, "states_at_the_fermi_level_per_eV_per_atom_of_its_element": {"Zr 4d": 0.78, "Ge 4s": 0.009, "Ge 4p": 0.12, "Te 5s": 0.012, "Te 5p": 0.047}}, "ground_state": {"method": "r²SCAN", "program": "our DFT code", "energy_above_hull_meV_per_atom": 0, "magnetic_order": "none"}, "notes_on_the_results": {"notes": ["Within 1.5 eV of the Fermi level the density of states, per eV and atom and averaged over about 0.1 eV, is highest (1.56) at −0.70 eV. It stays above half of that from −1.13 to −0.18 eV. Within 1.5 eV of the Fermi level it is lowest (0.18) at +0.60 eV."]}, "run_times": {"this_property": ["Our DFT code, r²SCAN single point with density of states (16 atoms, 6×6×6 k-mesh, 11×11×11 k-mesh for the density of states): 51 s on 16 vCPUs (AMD EPYC)."]}}